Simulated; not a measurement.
{"material": "P4₁2₁2 TeO₂(101) on I4/mmm Ba₂ZnN₂(001)", "family": "junctions of semiconductors and insulators", "design": {"substrate": "Ba2ZnN2", "film": "TeO2", "fit": 1}, "method": "One abrupt interface between two stoichiometric slabs in vacuum, at 0 K, with the film strained to the substrate. The bulk runs that line the slabs up are on that build too, but HSE06's edges are from an earlier one, and keep the places that they have there against the middle of r²SCAN+rVV10's gap. Indices are on the axes of each space group's standard setting. Each crystal was relaxed beforehand in r²SCAN+rVV10 in VASP. The learned potential PET-MAD ranked its faces and endings, and with D3 chose the arrangement, and but for magnetic metals and some other magnets set the film's thinning and inner displacements and each slab's far face, which DFT at first holds as they are. On earlier builds of our DFT code (PAW, 480 eV, dipole correction), r²SCAN+rVV10 first relaxed up to 6 Å on each side of the interface, and the same atoms of each slab alone, for up to three pairs of endings. The reported pair is the one that then had the highest work of separation less the cost of its two cuts, which is the potential's less what the bare slabs gain in DFT. Our DFT code's own optimiser moved every atom of the film, in the joined cell and alone, and the substrate's outer layers in the joined cell. The bare substrate stayed as it was. Band edges are those of the unstrained bulk crystals in HSE06, plus any spin–orbit shift, lined up by the atoms' potentials in each slab's middle, and followed to the interface along any field there. The spin–orbit shifts of Ba₂ZnN₂ and TeO₂ are from r²SCAN in VASP.", "check_against_measurements": {"summary": "The valence offsets were compared with published measurements on 103 pairs, whatever face was measured, and the conduction offsets on 40, many of them derived from measured gaps. They were 0.91 and 0.93 eV off (root mean square). Half of the valence offsets were within 0.38 eV, but 19 missed by over 1 eV, and the worst by 3.9 eV. Sorted afterwards, those with a face that is said to be made neutral by a partly filled plane, or with a warning of a field, did no better than predicting no change, and those with a gap of over 6 eV were about 1.2 eV off. The work and the dipole are unchecked. About a fifth of the library was added after this comparison: most of its magnets, ordered alloys and semimetals, every crystal of over 24 atoms, and those with Pr, Nd or a noble gas.", "properties": {"valence offset": {"bar": "missed, with a mean error in a change of 0.92 eV, against a bar of 0.35 and 1.76 for predicting no change", "least_change_taken_as_resolved": "0.95 eV"}, "conduction offset": {"bar": "missed, with a mean error in a change of 0.70 eV, against a bar of 0.35 and 1.42 for predicting no change", "least_change_taken_as_resolved": "0.95 eV"}}}, "known_limit": "Our DFT code often warns that a k-mesh, which is shifted off Γ, lacks the crystal's symmetry. For 107 bulk crystals with that warning, the HSE06 gaps were within 0.1 eV of VASP's. Its effect on the slabs is untested.", "warnings": ["Nothing tests how far the two crystals would react in time, or whether this interface could be grown. Other faces, endings or oxygen contents can give very different values."], "caution": "Some of these results are doubtful; see the notes after them.", "substrate": {"formula": "Ba2ZnN2", "space_group": "I4/mmm", "lattice_lengths_A": [4.146, 4.146, 12.914], "face": "(001)", "cells_in_the_ending": 1, "outer_planes_before_relaxing": "BaN, Zn at 2.0 Å", "on_the_relaxed_bare_face": "each element's outermost atom lies at a depth of 0.0 Å for Ba, 0.3 Å for N and 2.1 Å for Zn", "hse06_gap_eV": 1.18, "r2scan_rvv10_gap_without_spin_orbit_coupling_eV": 0.67, "spin_orbit_coupling_included": true, "bare_ionisation_energy_eV": 1.71, "bare_electron_affinity_eV": 0.53}, "film": {"formula": "TeO2", "space_group": "P4_12_12", "lattice_lengths_A": [4.776, 4.776, 7.6], "face": "(101)", "cells_in_the_ending": 1, "outer_planes_before_relaxing": "TeO₂, TeO at 0.9 Å, O at 1.2 Å, TeO at 1.7 Å", "on_the_relaxed_bare_face": "each element's outermost atom lies at a depth of 0.0 Å for O and 0.1 Å for Te", "note": "The lattice lengths are the unstrained crystal's, and the bare levels the strained film's.", "hse06_gap_eV": 4.12, "r2scan_rvv10_gap_without_spin_orbit_coupling_eV": 3.46, "spin_orbit_coupling_included": true, "bare_ionisation_energy_eV": 7.01, "bare_electron_affinity_eV": 2.89}, "fit": "2 cells of TeO₂(101) on 5 of Ba₂ZnN₂(001), with [010] along [2-10], in 85.9 Å² and 220 atoms; the film is strained by +3.3% and −2.9% in the plane, and started at +0.4% along its normal", "values": {"valence_offset_eV": -2.13, "conduction_offset_eV": 0.8, "work_of_separation_J_per_m2": 1.59, "shortest_distance_across_A": 1.98, "interface_dipole_eV": 3.17, "alignment": "straddling (type I), with the lower conduction edge in Ba₂ZnN₂ and the higher valence edge in Ba₂ZnN₂"}, "standard_errors": {}, "definitions": {"valence_offset_eV": "The film's valence edge less the substrate's.", "conduction_offset_eV": "The film's conduction edge less the substrate's.", "work_of_separation_J_per_m2": "The energy to part the interface into two relaxed slabs, with the film still strained.", "shortest_distance_across_A": "The shortest distance between an atom of the substrate and one of the film.", "interface_dipole_eV": "How far joining raises the film's levels against the substrate's, from where a common vacuum level puts them."}, "search": ["the learned potential PET-MAD, with D3's dispersion, relaxed 32 placings, and has a work of separation of 1.51 J/m² for this one", "Ba₂ZnN₂ ends, before relaxing and in one cell of its face, in BaN, Zn at 2.0 Å", "TeO₂ ends, before relaxing and in one cell of its face, in TeO₂, TeO at 0.9 Å, O at 1.2 Å, TeO at 1.7 Å", "TeO₂ is chiral, and the search may have laid it in either hand"], "other_endings": [], "bonding": "shortest distance across 1.98 Å (Te–N, the film's atom first); contacts within 1.17 times their covalent radii and 0.7 Å of both atoms' shortest: Te–N 3.5 per nm² at 1.98–2.07 Å, O–Ba 17.5 per nm² at 2.49–3.07 Å", "structure": {"cell_A": [[4.146, 8.292, 0.0], [-8.292, 4.146, 0.0], [0.0, 0.0, 60.48]], "symbols": "Ba N Zn N Ba Ba N Zn N Ba Ba N Zn N Ba Ba N Zn N Ba Ba N Zn N Ba Ba N Zn N Ba Ba N Zn N Ba Ba N Zn N Ba Ba N Zn N Ba Ba N Zn N Ba Ba N Zn N Ba Ba N Zn N Ba Ba N Zn N Ba Ba N Zn N Ba Ba N Zn N Ba Ba N Zn N Ba Ba N Zn N Ba Ba N Zn N Ba Ba N Zn N Ba Ba N Zn N Ba Te O O O Te O O Te O O O Te Te O O O Te O O Te O O O Te Te O O O Te O O Te O O O Te Te O O O Te O O Te O O O Te Te O O O Te O O Te O O O Te Te O O O Te O O Te O O O Te Te O O O Te O O Te O O O Te Te O O O Te O O Te O O O Te Te O O O Te O O Te O O O Te Te O O O Te O O Te O O O Te", "substrate_atoms": 100, "positions_from_the_learned_potential_A": [[-4.14, 4.14, 7.89], [-2.06, 6.22, 8.27], [-2.07, 6.22, 10.08], [-2.08, 6.22, 11.9], [-0.0, 8.29, 12.04], [-2.07, 6.22, 14.47], [-0.0, 8.29, 14.65], [-4.15, 4.15, 16.48], [-4.15, 4.15, 18.3], [-2.07, 6.22, 18.48], [-4.15, 4.15, 20.93], [-2.07, 6.22, 21.11], [-2.07, 6.22, 22.93], [-2.07, 6.22, 24.76], [-0.0, 8.29, 24.94], [-2.07, 6.21, 27.44], [-0.13, 8.4, 27.48], [-4.31, 4.26, 29.63], [0.75, 7.9, 30.91], [-0.61, 5.8, 31.88], [-4.14, 8.29, 7.89], [-2.06, 10.36, 8.27], [-2.07, 10.36, 10.08], [-2.08, 10.37, 11.9], [-4.15, 4.14, 12.04], [-2.07, 10.36, 14.47], [-4.15, 4.15, 14.65], [-4.15, 8.29, 16.48], [-4.15, 8.29, 18.3], [-2.07, 10.36, 18.48], [-4.15, 8.29, 20.93], [-2.07, 10.36, 21.11], [-2.07, 10.36, 22.93], [-2.07, 10.36, 24.76], [-4.15, 4.15, 24.94], [-2.03, 10.37, 27.38], [-4.23, 4.19, 27.81], [-4.29, 8.16, 29.45], [-4.03, 4.31, 31.47], [-1.85, 9.61, 30.99], [-8.28, 4.14, 7.89], [-6.21, 6.22, 8.27], [-6.22, 6.22, 10.08], [-6.22, 6.22, 11.9], [-4.15, 8.29, 12.04], [-6.22, 6.22, 14.47], [-4.15, 8.29, 14.65], [0.0, 0.0, 16.48], [0.0, 0.0, 18.3], [-6.22, 6.22, 18.48], [-8.29, 4.15, 20.93], [-6.22, 6.22, 21.11], [-6.22, 6.22, 22.93], [-6.22, 6.22, 24.76], [-4.15, 8.29, 24.94], [-6.24, 6.19, 27.39], [-4.18, 8.27, 27.66], [-8.03, 4.02, 29.18], [-4.23, 8.33, 31.26], [-6.88, 6.21, 31.91], [0.01, 4.14, 7.89], [2.08, 6.22, 8.27], [2.08, 6.22, 10.08], [2.07, 6.22, 11.9], [4.14, 8.29, 12.04], [2.07, 6.22, 14.47], [4.15, 8.29, 14.65], [-0.0, 4.15, 16.48], [-0.0, 4.15, 18.3], [2.07, 6.22, 18.48], [0.0, 4.15, 20.93], [2.07, 6.22, 21.11], [2.07, 6.22, 22.93], [2.07, 6.22, 24.76], [4.15, 8.29, 24.94], [2.12, 6.18, 27.41], [-0.14, 0.15, 27.43], [-0.07, 3.94, 29.11], [-3.19, 11.76, 30.73], [2.96, 6.61, 32.06], [0.01, 8.29, 7.89], [-2.06, 2.07, 8.27], [-2.07, 2.07, 10.08], [-2.08, 2.08, 11.9], [-0.0, 4.14, 12.04], [-2.07, 2.07, 14.47], [-0.0, 4.15, 14.65], [-0.0, 8.29, 16.48], [-0.0, 8.29, 18.3], [-2.07, 2.07, 18.48], [0.0, 8.29, 20.93], [-2.07, 2.07, 21.11], [-2.07, 2.07, 22.93], [-2.07, 2.07, 24.76], [-0.0, 4.15, 24.94], [-2.08, 2.06, 27.44], [0.06, 4.34, 27.37], [0.34, 8.11, 29.2], [-0.41, 3.38, 30.74], [-2.18, 1.96, 31.76], [-3.55, 5.02, 52.49], [0.05, 7.54, 52.42], [-4.67, 6.59, 52.59], [0.96, 3.07, 52.03], [-5.73, 8.19, 51.77], [-2.23, 5.84, 51.41], [-2.58, 8.56, 50.99], [1.2, 7.4, 50.95], [1.35, 5.5, 50.82], [-0.52, 6.97, 49.69], [-5.25, 7.63, 50.02], [-2.38, 7.07, 49.74], [-6.28, 6.44, 48.55], [-2.13, 8.68, 48.37], [0.67, 3.59, 48.39], [-1.56, 5.1, 47.89], [0.26, 5.55, 47.53], [-4.89, 7.09, 47.42], [-5.17, 9.76, 46.84], [-1.21, 8.87, 46.72], [-0.45, 7.15, 46.4], [-2.93, 8.04, 45.82], [0.61, 4.76, 45.86], [-4.82, 8.26, 45.72], [-0.35, 3.46, 44.48], [-4.43, 9.81, 44.31], [-1.73, 4.74, 44.31], [-3.9, 6.24, 43.81], [-2.09, 6.73, 43.47], [1.05, 4.11, 43.36], [0.78, 6.78, 42.78], [-3.55, 10.04, 42.66], [-2.79, 8.32, 42.34], [-5.28, 9.21, 41.76], [-1.74, 5.93, 41.8], [1.13, 5.29, 41.67], [-2.7, 4.63, 40.42], [1.51, 6.83, 40.25], [-4.08, 5.92, 40.25], [-6.24, 7.41, 39.75], [-4.44, 7.9, 39.41], [-1.29, 5.29, 39.31], [-1.57, 7.96, 38.72], [2.38, 7.06, 38.59], [-5.2, 9.47, 38.24], [0.66, 6.32, 37.7], [-4.16, 7.06, 37.72], [-1.21, 6.48, 37.6], [-4.86, 5.9, 36.17], [-0.86, 8.09, 36.12], [-6.27, 7.16, 35.79], [-0.18, 4.59, 35.81], [1.62, 4.89, 35.12], [-3.39, 6.54, 35.27], [-4.24, 9.15, 34.08], [0.06, 8.46, 34.55], [0.68, 6.75, 34.06], [-1.92, 7.87, 33.03], [1.32, 4.33, 33.37], [-3.83, 7.59, 33.05], [-1.48, 9.16, 52.49], [-2.02, 3.4, 52.42], [-2.6, 10.74, 52.59], [3.03, 7.22, 52.03], [-7.8, 4.05, 51.77], [-0.16, 9.99, 51.41], [-4.65, 4.41, 50.99], [-0.87, 3.25, 50.95], [-0.72, 1.36, 50.82], [-2.59, 2.82, 49.69], [-3.18, 11.77, 50.02], [-4.45, 2.92, 49.74], [-4.21, 10.58, 48.55], [-4.2, 4.54, 48.37], [2.74, 7.73, 48.39], [0.51, 9.25, 47.89], [-1.82, 1.41, 47.53], [-2.82, 11.23, 47.42], [-7.24, 5.61, 46.84], [-3.28, 4.72, 46.72], [-2.52, 3.0, 46.4], [-5.0, 3.89, 45.82], [2.68, 8.9, 45.86], [-6.89, 4.11, 45.72], [1.72, 7.61, 44.48], [-6.51, 5.66, 44.31], [0.34, 8.89, 44.31], [-1.82, 10.39, 43.81], [-4.16, 2.58, 43.47], [3.13, 8.26, 43.36], [-1.29, 2.64, 42.78], [-5.63, 5.9, 42.66], [-4.87, 4.18, 42.34], [-7.35, 5.07, 41.76], [0.33, 10.07, 41.8], [-0.94, 1.14, 41.67], [-0.62, 8.78, 40.42], [-0.56, 2.69, 40.25], [-2.01, 10.06, 40.25], [-4.17, 11.56, 39.75], [-6.51, 3.75, 39.41], [0.78, 9.43, 39.31], [-3.64, 3.81, 38.72], [0.32, 2.9, 38.6], [-7.23, 5.33, 38.24], [-1.41, 2.03, 37.73], [-2.13, 11.19, 37.7], [-3.27, 2.33, 37.61], [-2.99, 10.05, 36.23], [-2.72, 3.99, 36.35], [-4.44, 11.29, 35.95], [1.77, 8.82, 35.59], [-0.48, 0.8, 35.24], [-1.7, 10.64, 35.08], [-5.52, 5.17, 34.09], [-1.85, 4.22, 34.71], [-1.01, 2.59, 34.21], [-3.46, 3.09, 33.93], [-0.36, 0.27, 33.46], [-5.05, 3.67, 33.01]], "relaxed_positions_A": [[-4.14, 4.14, 7.89], [-2.06, 6.22, 8.27], [-2.07, 6.22, 10.08], [-2.08, 6.22, 11.9], [-0.0, 8.29, 12.04], [-2.07, 6.22, 14.47], [0.0, 8.29, 14.65], [-4.15, 4.15, 16.48], [-4.15, 4.15, 18.3], [-2.07, 6.22, 18.48], [-4.15, 4.15, 20.93], [-2.07, 6.22, 21.11], [-2.07, 6.22, 22.93], [-2.07, 6.22, 24.76], [0.0, 8.29, 24.94], [-2.09, 6.2, 27.4], [-0.0, 8.34, 27.46], [-4.3, 4.44, 29.56], [0.02, 7.91, 31.01], [-1.37, 5.71, 31.8], [-4.14, 8.29, 7.89], [-2.06, 10.36, 8.27], [-2.07, 10.36, 10.08], [-2.08, 10.37, 11.9], [-4.15, 4.14, 12.04], [-2.07, 10.36, 14.47], [-4.15, 4.15, 14.65], [-4.15, 8.29, 16.48], [-4.15, 8.29, 18.3], [-2.07, 10.36, 18.48], [-4.15, 8.29, 20.93], [-2.07, 10.36, 21.11], [-2.07, 10.36, 22.93], [-2.07, 10.36, 24.76], [-4.15, 4.15, 24.94], [-2.04, 10.36, 27.37], [-4.22, 4.16, 27.75], [-4.57, 8.1, 29.39], [-4.35, 4.83, 31.41], [-2.34, 9.36, 31.14], [-8.28, 4.14, 7.89], [-6.21, 6.22, 8.27], [-6.22, 6.22, 10.08], [-6.22, 6.22, 11.9], [-4.15, 8.29, 12.04], [-6.22, 6.22, 14.47], [-4.15, 8.29, 14.65], [0.0, 0.0, 16.48], [0.0, 0.0, 18.3], [-6.22, 6.22, 18.48], [-8.29, 4.15, 20.93], [-6.22, 6.22, 21.11], [-6.22, 6.22, 22.93], [-6.22, 6.22, 24.76], [-4.15, 8.29, 24.94], [-6.27, 6.2, 27.35], [-4.09, 8.23, 27.67], [-7.89, 4.11, 29.43], [-4.84, 8.48, 31.17], [-7.77, 6.44, 32.09], [0.01, 4.14, 7.89], [2.08, 6.22, 8.27], [2.08, 6.22, 10.08], [2.07, 6.22, 11.9], [4.14, 8.29, 12.04], [2.07, 6.22, 14.47], [4.15, 8.29, 14.65], [-0.0, 4.15, 16.48], [-0.0, 4.15, 18.3], [2.07, 6.22, 18.48], [-0.0, 4.15, 20.93], [2.07, 6.22, 21.11], [2.07, 6.22, 22.93], [2.07, 6.22, 24.76], [4.15, 8.29, 24.94], [2.11, 6.23, 27.41], [0.02, 0.02, 27.66], [-0.23, 3.96, 29.11], [-3.22, 12.06, 31.16], [2.29, 6.61, 32.08], [0.01, 8.29, 7.89], [-2.06, 2.07, 8.27], [-2.07, 2.07, 10.08], [-2.08, 2.08, 11.9], [-0.0, 4.14, 12.04], [-2.07, 2.07, 14.47], [-0.0, 4.15, 14.65], [0.0, 8.29, 16.48], [0.0, 8.29, 18.3], [-2.07, 2.07, 18.48], [-0.0, 8.29, 20.93], [-2.07, 2.07, 21.11], [-2.07, 2.07, 22.93], [-2.07, 2.07, 24.76], [-0.0, 4.15, 24.94], [-2.14, 2.03, 27.59], [0.23, 4.3, 27.42], [0.06, 8.1, 29.24], [-1.25, 3.33, 30.44], [-2.96, 2.04, 31.77], [-4.12, 4.99, 52.35], [-0.48, 7.51, 52.29], [-5.26, 6.53, 52.47], [0.4, 3.07, 51.9], [-6.28, 8.16, 51.66], [-2.81, 5.85, 51.32], [-3.1, 8.52, 50.84], [0.66, 7.37, 50.82], [0.85, 5.49, 50.67], [-1.06, 6.88, 49.56], [-5.77, 7.6, 49.92], [-2.91, 7.02, 49.61], [-6.75, 6.4, 48.43], [-2.66, 8.6, 48.22], [0.17, 3.54, 48.29], [-2.08, 4.99, 47.77], [-0.27, 5.44, 47.45], [-5.38, 7.05, 47.33], [-5.59, 9.74, 46.72], [-1.74, 8.78, 46.58], [-1.03, 7.06, 46.28], [-3.47, 7.97, 45.65], [0.06, 4.67, 45.75], [-5.34, 8.26, 45.58], [-0.91, 3.44, 44.35], [-4.99, 9.74, 44.14], [-2.24, 4.77, 44.19], [-4.47, 6.16, 43.62], [-2.68, 6.66, 43.29], [0.45, 4.03, 43.18], [0.21, 6.75, 42.68], [-4.16, 9.96, 42.46], [-3.45, 8.25, 42.11], [-5.91, 9.16, 41.58], [-2.31, 5.87, 41.61], [0.51, 5.3, 41.5], [-3.36, 4.63, 40.26], [0.88, 6.86, 40.12], [-4.67, 5.98, 40.12], [-6.95, 7.3, 39.62], [-5.2, 7.8, 39.14], [-2.04, 5.19, 39.01], [-2.38, 7.92, 38.61], [1.7, 7.03, 38.43], [-6.05, 9.4, 38.04], [-0.09, 6.45, 37.59], [-5.05, 6.9, 37.48], [-1.95, 6.51, 37.43], [-5.73, 5.79, 35.86], [-1.61, 8.21, 36.01], [-7.05, 7.11, 35.44], [-0.89, 4.63, 35.78], [0.83, 4.96, 35.09], [-4.22, 6.42, 35.02], [-4.86, 9.13, 33.95], [-0.67, 8.52, 34.45], [-0.03, 6.8, 34.08], [-2.71, 7.61, 32.96], [0.65, 4.55, 33.27], [-4.61, 7.52, 32.89], [-2.05, 9.13, 52.35], [-2.55, 3.37, 52.3], [-3.2, 10.67, 52.47], [2.47, 7.22, 51.9], [-8.35, 4.01, 51.66], [-0.74, 10.0, 51.32], [-5.17, 4.38, 50.84], [-1.41, 3.22, 50.82], [-1.22, 1.34, 50.67], [-3.14, 2.74, 49.56], [-3.7, 11.75, 49.92], [-4.99, 2.88, 49.61], [-4.68, 10.54, 48.43], [-4.73, 4.45, 48.22], [2.24, 7.68, 48.29], [-0.01, 9.14, 47.77], [-2.34, 1.3, 47.45], [-3.3, 11.2, 47.33], [-7.66, 5.59, 46.72], [-3.81, 4.63, 46.58], [-3.1, 2.91, 46.28], [-5.54, 3.81, 45.66], [2.14, 8.82, 45.76], [-7.41, 4.11, 45.58], [1.17, 7.58, 44.36], [-7.06, 5.59, 44.15], [-0.17, 8.91, 44.21], [-2.4, 10.3, 43.63], [-4.75, 2.49, 43.28], [2.53, 8.18, 43.2], [-1.88, 2.6, 42.66], [-6.24, 5.81, 42.46], [-5.53, 4.1, 42.11], [-7.99, 5.02, 41.59], [-0.27, 9.98, 41.6], [-1.56, 1.14, 41.51], [-1.31, 8.75, 40.21], [-1.22, 2.68, 40.1], [-2.61, 10.12, 40.08], [-4.84, 11.45, 39.56], [-7.22, 3.62, 39.06], [0.02, 9.31, 38.99], [-4.43, 3.73, 38.7], [-0.39, 2.86, 38.42], [-8.01, 5.29, 37.98], [-2.14, 2.07, 37.6], [-2.92, 11.08, 37.38], [-4.0, 2.41, 37.43], [-3.83, 9.94, 35.75], [-3.4, 4.11, 36.35], [-5.19, 11.29, 35.55], [1.01, 8.95, 35.46], [-1.24, 0.86, 35.07], [-2.5, 10.49, 34.64], [-6.38, 5.04, 33.8], [-2.69, 4.27, 34.61], [-1.63, 2.72, 34.13], [-4.14, 3.25, 33.92], [-1.27, 0.42, 33.27], [-5.73, 3.84, 32.42]], "largest_force_eV_per_A": 0.04}, "notes_on_the_results": {"warnings": ["Alone, the slab of Ba₂ZnN₂ carries a field, by which its bare levels were moved 0.12 eV.", "Alone, the slab of Ba₂ZnN₂ has states deep in its gap, as a face that isn't fully reconstructed does. Its bare levels, the dipole and the work may therefore be far from a real surface's, and so may the line-up where the crystals hardly bond.", "The joined cell has rearranged, moving an atom of Ba in Ba₂ZnN₂ by 1.7 Å, and another search could end elsewhere.", "The crystals have begun to react or mix, and the values include that. These atoms have lost at least half of their shortest bonds to their own crystal, and are bonded to the other: 1 O of TeO₂ (from Te to Ba).", "In the joined cell, through much of the slab of TeO₂, some distances between neighbours have changed by about 0.3 Å beyond any strain, so it may no longer have the structure that is named.", "The film is thin, and has vacuum above it, so one under an electrode could keep more polarisation. Where the cell is wide enough, it may have lost its field by splitting into columns that are polarised in opposite directions, in a pattern that depends on the cell and can differ between the joined cell and the film alone. The comparison with measurements had nearly rigid films, and doesn't test a freed one."]}, "run_times": ["structure search with the learned potential PET-MAD and D3 (220 atoms): 795 s on 16 vCPUs (AMD EPYC).", "r²SCAN+rVV10 potentials and edges of a bulk crystal in our DFT code, 2 runs (5 to 12 atoms): 5 s each on 16 vCPUs (AMD EPYC).", "HSE06 band edges of a bulk crystal in our DFT code, 2 runs (5 to 12 atoms): 9 to 10 s each on 16 vCPUs (AMD EPYC, Intel Xeon).", "r²SCAN+rVV10 relaxation of a slab in our DFT code, 4 runs (100 to 220 atoms): 1,066 to 3,902 s each on 16 vCPUs (AMD EPYC).", "r²SCAN+rVV10 single point of a slab in our DFT code, 2 runs (100 to 220 atoms): 395 to 2,422 s each on 16 vCPUs (AMD EPYC, Intel Xeon).", "r²SCAN+rVV10 relaxation of a slab in our DFT code (120 atoms): 94 s on 16 vCPUs (Intel Xeon).", "r²SCAN+rVV10 single point of a slab in our DFT code (120 atoms): 28 s on 16 vCPUs (AMD EPYC).", "r²SCAN+rVV10 single point of a slab in our DFT code, 2 runs (220 atoms): 224 to 998 s each on 16 vCPUs (Intel Xeon).", "r²SCAN+rVV10 single point of a slab in our DFT code, 3 runs (100 to 120 atoms): 181 to 242 s each on 8 vCPUs (Intel Xeon).", "potentials and band edges of a bulk crystal in our DFT code, in r²SCAN+rVV10, 2 runs (5 to 12 atoms): 4 to 11 s each on 16 vCPUs (AMD EPYC, Intel Xeon).", "r²SCAN+rVV10 relaxation of a slab in our DFT code, by its own optimiser, 2 runs (120 to 220 atoms): 138 to 1,017 s each on 32 vCPUs (Intel Xeon).", "HSE06 band edges of Ba₂ZnN₂, at listed points and over the zone, in our DFT code (5 atoms): 12 s on 16 vCPUs (AMD EPYC).", "HSE06 band edges of TeO₂, at listed points and over the zone, in our DFT code (12 atoms): 17 s on 16 vCPUs (AMD EPYC)."]}